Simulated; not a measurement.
{"series": "Adsorption of O on NHx-ended nitrides, beyond DFT", "what_changes": "the nitride", "about": "These values are gathered from the members' own records, and the series may have further members that aren't given here. A pair of members is compared in the methods that have both. The methods disagree on it if two put it in opposite orders, each by more than any stated margin, and it's otherwise too close to tell if one is within that margin. Signs are counted likewise. A percentage is null where the mean size is within the margin. Agreement between methods doesn't show that they're right.", "quantities": [{"quantity": "adsorption energy, in eV", "methods_and_checks": ["Plane-wave PAW DFT, with one adsorbate in a periodic slab's cell. A learned potential proposed the poses, r²SCAN+rVV10 relaxed the best, and the other functionals took its lowest structure, which they relaxed again on metals and left as it was elsewhere, so another form may be lower in them. Each value is for the lowest structure found in which the adsorbate stays whole, counted from the clean slab and the free adsorbate, and is negative for binding. A member that reacted in every start, or in effect in its lowest structure, is missing. Reactions weren't searched for and no barrier was calculated, so a member with no remark on a lower product may be only metastable too. Members can also differ in their cell, as each one's coverage shows, and unlike surfaces in their slab's thickness and in how fully they're ended. The methods beyond DFT are single points on r²SCAN+rVV10's structures. The RPA takes the whole slab and PBEsol's orbitals, and rSE adds renormalised single excitations. A CCSD(T)-corrected value is RPA+rSE's on the slab, or failing that r²SCAN+rVV10's, plus CCSD(T)'s difference from it on a capped cluster."], "members": [{"member": "β-Si₃N₄(0001) with 6.0 NH₂ and 6.0 NH per nm²", "note": "0.7 per nm²; O bonded to the surface's N at 1.40 Å, hydrogen-bonded; the search also met a lower product of a reaction, at -3.13 eV in r²SCAN+rVV10; in r²SCAN+rVV10 its class is unchecked against measurements; in CCSD(T) its class is unchecked against measurements", "CCSD(T)-corrected": -2.21, "RPA+rSE": -2.23, "RPA": -1.89, "r²SCAN+rVV10": -2.35, "rev-vdW-DF2": -2.74, "RPBE-D3": -2.43, "HSE06-D3": -2.25, "ωB97M-V": -2.23}, {"member": "TiN(111), with a full layer of NH in the places of the next N", "note": "1.1 per nm²; O bonded to the surface's Ti at 1.64 Å, with 3 Ti–N bonds of the slab opened; in r²SCAN+rVV10 its class is unchecked against measurements; in RPA its class is unchecked against measurements", "RPA": -4.37, "r²SCAN+rVV10": -5.1, "rev-vdW-DF2": -5.11, "vdW-DF2": -5.72, "RPBE": -5.08}, {"member": "θ-TaN(0001), with a full layer of NH in the places of the next N", "note": "1.1 per nm²; O bonded to the surface's Ta at 1.73 Å, with 3 Ta–N bonds of the slab opened; in r²SCAN+rVV10 its class is unchecked against measurements; its own record has a doubt; in RPA its class is unchecked against measurements", "RPA": -4.34, "r²SCAN+rVV10": -5.41, "rev-vdW-DF2": -5.2, "vdW-DF2": -6.14, "RPBE": -5.21}], "agreement": {"margin": 0.05, "all methods": {"on_each_member's_sign": {"agree": 3, "disagree": 0}, "on_each_pair's_order": {"agree": 2, "disagree": 0, "too_close_to_tell": 1}}, "r²SCAN+rVV10 against RPA": {"on_each_member's_sign": {"agree": 3, "disagree": 0}, "on_each_pair's_order": {"agree": 2, "disagree": 0, "too_close_to_tell": 1}, "mean_difference": -0.753, "mean_absolute_difference_as_percent_of_the_mean_size": 21.3, "mean_absolute_difference_in_changes_between_members_as_percent_of_their_mean_size": 24.6}, "rev-vdW-DF2 against RPA": {"on_each_member's_sign": {"agree": 3, "disagree": 0}, "on_each_pair's_order": {"agree": 2, "disagree": 0, "too_close_to_tell": 1}, "mean_difference": -0.817, "mean_absolute_difference_as_percent_of_the_mean_size": 23.1, "mean_absolute_difference_in_changes_between_members_as_percent_of_their_mean_size": 4.8}, "vdW-DF2 against RPA": {"on_each_member's_sign": {"agree": 2, "disagree": 0}, "on_each_pair's_order": {"agree": 0, "disagree": 0, "too_close_to_tell": 1}, "mean_difference": -1.57, "mean_absolute_difference_as_percent_of_the_mean_size": 36.2, "mean_absolute_difference_in_changes_between_members_as_percent_of_their_mean_size": null}, "RPBE against RPA": {"on_each_member's_sign": {"agree": 2, "disagree": 0}, "on_each_pair's_order": {"agree": 0, "disagree": 0, "too_close_to_tell": 1}, "mean_difference": -0.79, "mean_absolute_difference_as_percent_of_the_mean_size": 18.1, "mean_absolute_difference_in_changes_between_members_as_percent_of_their_mean_size": null}}}]}